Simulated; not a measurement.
{"formula": "Ra2LaCu2TaO8", "space_group": "P4/mmm", "property": "effective masses", "method": {"name": "r²SCAN without spin–orbit coupling or phonons, as the bare bands' conductivity masses, averaged over each edge's carriers at 300 K", "program": "The DFT code and BoltzTraP2 26.3.1", "known_error": "We have no test on magnets, whose masses depend strongly on the functional."}, "notes": ["A carrier's mass is the harmonic mean over directions.", "The distance to the next band is the least at one k-point, among the states within 0.1 eV of the edge.", "The moments are held in their order, which a real crystal may have lost at 300 K. Another order, even of nearly the same energy, can halve or double a heavy mass.", "Values are capped at 50 mₑ. A heavier mass is only rough, and the interpolation's noise can make it far too light.", "The remaining notes are on the crystal's structure and ground state.", "Nearly all the compounds of Ra from which the hull is built are copies of like elements' compounds, so a missing competing phase is likelier than usual.", "r²SCAN can choose the wrong magnetic order, or give one to a crystal that really has none."], "caution": "Some of these results are doubtful; see the notes after them.", "values": {"electron_mass_mₑ": 0.95, "electron_masses_by_direction_mₑ": {"in the ab plane": 0.64, "along c": 21}, "electron_density_of_states_mass_mₑ": 1.7, "effective_density_of_conduction_states_at_300_K_per_cm3": 5.7e+19, "distance_to_the_next_conduction_band_of_its_spin_eV": 0.02, "hole_mass_mₑ": 0.63, "hole_masses_by_direction_mₑ": {"in the ab plane": 0.42, "along c": "over 50"}, "hole_density_of_states_mass_mₑ": 3.1, "effective_density_of_valence_states_at_300_K_per_cm3": 1.4e+20, "distance_to_the_next_valence_band_of_its_spin_eV": 0.0}, "structure": {"cell": {"a": 3.992, "c": 12.382}, "sites": [["Ra", "2g", 0, 0, 0.3061], ["La", "1a", 0, 0, 0], ["Cu", "2h", 0.5, 0.5, 0.1395], ["Ta", "1d", 0.5, 0.5, 0.5], ["O", "2e", 0, 0.5, 0.5], ["O", "2h", 0.5, 0.5, 0.3412], ["O", "4i", 0, 0.5, 0.126]], "relaxed_in": "r²SCAN", "starting_structure": "a guess, made by putting other elements into another crystal's structure, with its cell estimated from like compounds, by learned potentials and a fit to DFT's volumes"}, "ground_state": {"method": "r²SCAN", "program": "dft", "energy_above_hull_meV_per_atom": 0, "magnetic_order": "antiferromagnetic"}, "notes_on_the_results": {"notes": ["Holes: 0.42 mₑ in the ab plane and over 1400 along c, with a harmonic mean of 0.63. Their density-of-states mass, with all bands and valleys, is 3.15 mₑ. At the edge's own wavevector, the next band of its spin lies 0.02 eV lower. Among the states within 0.1 eV of the edge, that vertical distance falls to zero.", "The gap of these bands, 0.42 eV, is well under HSE06's, 2.53, but HSE06 can overstate the gaps of such compounds, so either may be the nearer.", "The magnetic cell is twice as large as the crystal's primitive cell. That folds the bands, so the next band can be the same one, brought from another wavevector.", "The remaining notes are on the crystal's structure and ground state.", "Without a U, the gap in r²SCAN of a compound with moments on an open d shell can be several times too narrow."]}, "run_times": {"this_property": ["r²SCAN single point with band energies, 7 runs (28 atoms, 100 k-points, spin-polarised): from 22 s (bands at 1 k-point) to 14 min (bands at 320 k-points) on 16 vCPUs (Intel Xeon), summing to 31 min.", "BoltzTraP2, band interpolation and Boltzmann transport (28 atoms, 10 bands, 571 irreducible k-points): 9 s on 4 vCPUs (Intel Xeon).", "Together these used 8.4 vCPU-hours."]}}